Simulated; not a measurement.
{"material": "F-43m BN(110) on P-3m1 BaMg₂P₂(10-11)", "family": "junctions of semiconductors and insulators", "design": {"substrate": "BaMg2P2", "film": "BN F-43m", "fit": 1}, "method": "One abrupt interface between two stoichiometric slabs in vacuum, at 0 K, with the film strained to the substrate. Indices are on the axes of each space group's standard setting. Each crystal was relaxed beforehand in r²SCAN+rVV10 in VASP. The learned potential PET-MAD ranked its faces and endings, and with D3 chose the arrangement, and but for magnetic metals and some other magnets set the film's thinning and inner displacements and each slab's far face, which DFT holds as they are. r²SCAN+rVV10 in our DFT code (PAW, 480 eV, dipole correction) relaxed up to 6 Å on each side of the interface, and the same atoms of each slab alone, for up to three pairs of endings. The values are those of the pair with the highest work of separation less the cost of its two cuts, which is the potential's less what the bare slabs gain in DFT. Band edges are those of the unstrained bulk crystals in HSE06, plus any spin–orbit shift from r²SCAN in VASP, lined up by the atoms' potentials in each slab's middle, and followed to the interface along any field there.", "check_against_measurements": {"summary": "The valence offsets were compared with published measurements on 103 pairs, whatever face was measured, and the conduction offsets on 40, many of them derived from measured gaps. They were 0.91 and 0.93 eV off (root mean square). Half of the valence offsets were within 0.38 eV, but 19 missed by over 1 eV, and the worst by 3.9 eV. Sorted afterwards, those with a face that is said to be made neutral by a partly filled plane, or with a warning of a field, did no better than predicting no change, and those with a gap of over 6 eV were about 1.2 eV off. The work and the dipole are unchecked. About a fifth of the library was added after this comparison: most of its magnets, ordered alloys and semimetals, every crystal of over 24 atoms, and those with Pr, Nd or a noble gas.", "properties": {"valence offset": {"bar": "missed, with a mean error in a change of 0.92 eV, against a bar of 0.35 and 1.76 for predicting no change", "least_change_taken_as_resolved": "0.95 eV"}, "conduction offset": {"bar": "missed, with a mean error in a change of 0.70 eV, against a bar of 0.35 and 1.42 for predicting no change", "least_change_taken_as_resolved": "0.95 eV"}}}, "known_limit": "Our DFT code often warns that a k-mesh, which is shifted off Γ, lacks the crystal's symmetry. For 107 bulk crystals with that warning, the HSE06 gaps were within 0.1 eV of VASP's. Its effect on the slabs is untested.", "warnings": ["Nothing tests how far the two crystals would react in time, or whether this interface could be grown. Other faces, endings or oxygen contents can give very different values."], "substrate": {"formula": "BaMg2P2", "space_group": "P-3m1", "lattice_lengths_A": [4.35, 4.35, 7.578], "face": "(10-11)", "cells_in_the_ending": 1, "outer_planes_before_relaxing": "Mg, BaP at 0.9 Å, P at 1.2 Å, Mg at 2.0 Å", "on_the_relaxed_bare_face": "each element's outermost atom lies at a depth of 0.0 Å for Mg, 0.4 Å for P and 0.5 Å for Ba", "hse06_gap_eV": 1.76, "r2scan_rvv10_gap_without_spin_orbit_coupling_eV": 1.44, "spin_orbit_coupling_included": true, "bare_ionisation_energy_eV": 4.0, "bare_electron_affinity_eV": 2.24}, "film": {"formula": "BN", "space_group": "F-43m", "lattice_lengths_A": [3.611, 3.611, 3.611], "face": "(110)", "cells_in_the_ending": 1, "outer_planes_before_relaxing": "BN, BN at 1.3 Å, BN at 2.6 Å", "on_the_relaxed_bare_face": "each element's outermost atom lies at a depth of 0.0 Å for N and 0.2 Å for B", "note": "The lattice lengths are the unstrained crystal's, and the bare levels the strained film's.", "hse06_gap_eV": 5.79, "r2scan_rvv10_gap_without_spin_orbit_coupling_eV": 4.96, "spin_orbit_coupling_included": false, "bare_ionisation_energy_eV": 7.99, "bare_electron_affinity_eV": 2.2}, "fit": "4 cells of BN(110) on 1 of BaMg₂P₂(10-11), with [1-1-2] along [1-210], in 36.8 Å² and 123 atoms; the film is strained by +4.7% and −4.6% in the plane and +0.5% along its normal", "values": {"valence_offset_eV": -3.2, "conduction_offset_eV": 0.84, "work_of_separation_J_per_m2": 0.63, "shortest_distance_across_A": 2.17, "interface_dipole_eV": 0.8, "alignment": "straddling (type I), with the lower conduction edge in BaMg₂P₂ and the higher valence edge in BaMg₂P₂"}, "standard_errors": {}, "definitions": {"valence_offset_eV": "The film's valence edge less the substrate's.", "conduction_offset_eV": "The film's conduction edge less the substrate's.", "work_of_separation_J_per_m2": "The energy to part the interface into two relaxed slabs, with the film still strained.", "shortest_distance_across_A": "The shortest distance between an atom of the substrate and one of the film.", "interface_dipole_eV": "How far joining raises the film's levels against the substrate's, from where a common vacuum level puts them."}, "search": ["the learned potential PET-MAD, with D3's dispersion, relaxed 32 placings, and has a work of separation of 0.74 J/m² for this one", "BaMg₂P₂ ends, before relaxing and in one cell of its face, in Mg, BaP at 0.9 Å, P at 1.2 Å, Mg at 2.0 Å", "BN ends, before relaxing and in one cell of its face, in BN, BN at 1.3 Å, BN at 2.6 Å"], "other_endings": [], "bonding": "shortest distance across 2.17 Å (N–Mg, the film's atom first); contacts within 1.17 times their covalent radii and 0.7 Å of both atoms' shortest: N–Mg 2.7 per nm² at 2.17 Å, N–Ba 5.4 per nm² at 3.14–3.24 Å, B–Ba 5.4 per nm² at 3.25–3.49 Å", "structure": {"cell_A": [[4.35, 0.0, 0.0], [-2.175, 8.463, 0.0], [0.0, 0.0, 50.4]], "symbols": "Mg P Ba P Mg Mg P Ba P Mg Mg P Ba P Mg Mg P Ba P Mg Mg P Ba P Mg Mg P Ba P Mg Mg P Ba P Mg B N B N B N B N B N B N B N B N B N B N B N B N B N B N B N B N B N B N B N B N B N B N B N B N B N B N B N B N B N B N B N B N B N B N B N B N B N B N B N B N B N B N B N B N", "substrate_atoms": 35, "positions_from_the_learned_potential_A": [[0.0, 3.19, 6.82], [2.18, 4.41, 7.21], [0.0, 6.9, 7.32], [0.0, 0.82, 7.66], [2.18, 1.99, 8.49], [2.17, 4.85, 9.8], [-0.0, 6.1, 10.55], [-0.0, 0.07, 10.81], [2.17, 2.53, 11.02], [0.0, 3.76, 11.76], [-0.0, 6.54, 13.19], [2.17, 7.78, 13.97], [2.17, 1.76, 14.16], [-0.0, 4.2, 14.35], [2.17, 5.43, 15.14], [2.17, 8.22, 16.56], [2.17, 0.99, 17.35], [-0.0, 3.43, 17.54], [2.17, 5.87, 17.72], [0.0, 7.11, 18.51], [2.17, 1.43, 19.93], [0.0, 2.67, 20.72], [2.17, 5.11, 20.91], [-0.0, 7.55, 21.1], [0.0, 0.33, 21.88], [-0.0, 3.11, 23.31], [2.17, 4.35, 24.01], [0.0, 6.8, 24.32], [0.0, 0.77, 24.48], [2.18, 2.01, 25.27], [2.16, 4.82, 26.61], [-0.02, 6.02, 27.39], [-2.13, 8.4, 27.92], [2.16, 2.48, 27.77], [-0.02, 3.69, 28.46], [-1.04, 6.21, 43.36], [-0.71, 7.64, 43.58], [-1.43, 8.21, 42.32], [1.44, 7.67, 42.3], [0.74, 8.21, 40.97], [-0.75, 7.68, 40.99], [-1.43, 8.2, 39.7], [1.43, 7.67, 39.7], [-0.89, 6.09, 38.42], [-0.75, 7.67, 38.42], [-1.43, 8.2, 37.14], [1.43, 7.67, 37.14], [0.74, 8.2, 35.86], [-0.75, 7.67, 35.86], [-1.43, 8.2, 34.57], [1.43, 7.67, 34.57], [0.74, 8.2, 33.32], [-0.75, 7.67, 33.28], [-1.43, 8.2, 31.99], [1.44, 7.65, 31.98], [0.6, 8.31, 30.95], [-0.71, 7.65, 30.69], [0.05, 1.98, 43.36], [0.38, 3.41, 43.58], [-0.34, 3.97, 42.32], [2.52, 3.43, 42.3], [1.83, 3.98, 40.97], [0.34, 3.44, 40.99], [-0.34, 3.97, 39.7], [2.51, 3.44, 39.7], [0.2, 1.86, 38.42], [0.34, 3.44, 38.42], [-0.34, 3.97, 37.14], [2.51, 3.44, 37.14], [1.83, 3.97, 35.86], [0.34, 3.44, 35.86], [-0.34, 3.97, 34.57], [2.51, 3.44, 34.57], [1.83, 3.97, 33.31], [0.34, 3.44, 33.27], [-0.34, 3.98, 31.98], [2.53, 3.43, 31.96], [1.71, 4.09, 30.9], [0.38, 3.41, 30.66], [0.59, 8.32, 43.36], [3.1, 1.3, 43.58], [2.38, 1.86, 42.32], [0.89, 1.32, 42.3], [0.2, 1.86, 40.97], [3.06, 1.33, 40.99], [2.38, 1.86, 39.7], [0.88, 1.33, 39.7], [0.74, 8.2, 38.42], [3.06, 1.33, 38.42], [2.38, 1.86, 37.14], [0.88, 1.33, 37.14], [0.2, 1.86, 35.86], [3.06, 1.33, 35.86], [2.38, 1.86, 34.57], [0.88, 1.33, 34.57], [0.2, 1.86, 33.32], [3.06, 1.33, 33.28], [2.39, 1.85, 31.98], [0.91, 1.32, 31.98], [0.07, 1.95, 30.94], [3.14, 1.26, 30.72], [1.68, 4.09, 43.36], [2.01, 5.53, 43.58], [1.29, 6.09, 42.32], [-0.19, 5.55, 42.3], [-0.89, 6.09, 40.97], [1.97, 5.56, 40.99], [1.29, 6.09, 39.7], [-0.2, 5.56, 39.7], [1.83, 3.97, 38.42], [1.97, 5.56, 38.42], [1.29, 6.09, 37.14], [-0.2, 5.56, 37.14], [-0.89, 6.09, 35.86], [1.97, 5.56, 35.86], [1.29, 6.09, 34.57], [-0.2, 5.56, 34.57], [-0.89, 6.09, 33.31], [1.97, 5.55, 33.28], [1.3, 6.08, 31.97], [-0.19, 5.55, 31.96], [-1.02, 6.2, 30.9], [2.03, 5.52, 30.69]], "relaxed_positions_A": [[0.0, 3.19, 6.82], [2.18, 4.41, 7.21], [0.0, 6.9, 7.32], [0.0, 0.82, 7.66], [2.18, 1.99, 8.49], [2.17, 4.85, 9.8], [-0.0, 6.1, 10.55], [-0.0, 0.07, 10.81], [2.17, 2.53, 11.02], [0.0, 3.76, 11.76], [0.0, 6.54, 13.19], [2.17, 7.78, 13.97], [2.17, 1.76, 14.16], [0.0, 4.2, 14.35], [2.17, 5.43, 15.14], [2.17, 8.22, 16.56], [2.17, 0.99, 17.35], [0.0, 3.43, 17.54], [2.17, 5.87, 17.72], [0.0, 7.11, 18.51], [2.17, 1.43, 19.93], [0.0, 2.67, 20.72], [2.17, 5.11, 20.91], [0.0, 7.55, 21.1], [0.0, 0.33, 21.88], [0.0, 3.11, 23.31], [2.16, 4.36, 24.05], [-0.02, 6.8, 24.3], [-0.0, 0.76, 24.52], [2.18, 2.03, 25.25], [2.1, 4.83, 26.6], [-0.09, 6.01, 27.48], [-2.19, 8.42, 27.77], [2.12, 2.5, 27.8], [-0.05, 3.67, 28.39], [-0.85, 6.12, 43.09], [-0.52, 7.56, 43.31], [-1.24, 8.12, 42.05], [1.63, 7.58, 42.03], [0.93, 8.12, 40.71], [-0.56, 7.59, 40.72], [-1.24, 8.12, 39.44], [1.62, 7.59, 39.44], [-0.7, 6.0, 38.15], [-0.56, 7.59, 38.15], [-1.24, 8.12, 36.87], [1.62, 7.59, 36.87], [0.93, 8.12, 35.59], [-0.56, 7.59, 35.59], [-1.24, 8.12, 34.31], [1.62, 7.59, 34.31], [0.92, 8.12, 33.04], [-0.56, 7.59, 33.02], [-1.24, 8.12, 31.7], [1.62, 7.58, 31.73], [0.78, 8.23, 30.7], [-0.54, 7.6, 30.43], [0.24, 1.89, 43.09], [0.57, 3.33, 43.31], [-0.15, 3.89, 42.05], [2.71, 3.35, 42.03], [2.02, 3.89, 40.71], [0.53, 3.36, 40.72], [-0.15, 3.89, 39.44], [2.7, 3.36, 39.44], [0.39, 1.77, 38.15], [0.53, 3.36, 38.15], [-0.15, 3.89, 36.87], [2.7, 3.36, 36.87], [2.02, 3.89, 35.59], [0.53, 3.36, 35.59], [-0.15, 3.89, 34.31], [2.7, 3.36, 34.31], [2.02, 3.89, 33.03], [0.52, 3.37, 33.02], [-0.17, 3.9, 31.7], [2.7, 3.36, 31.7], [1.9, 3.99, 30.57], [0.52, 3.33, 30.45], [0.78, 8.24, 43.09], [3.29, 1.21, 43.31], [2.56, 1.77, 42.05], [1.08, 1.23, 42.03], [0.39, 1.77, 40.71], [3.25, 1.24, 40.72], [2.56, 1.77, 39.44], [1.07, 1.24, 39.44], [0.93, 8.12, 38.15], [3.25, 1.24, 38.15], [2.56, 1.77, 36.87], [1.07, 1.24, 36.87], [0.39, 1.77, 35.59], [3.25, 1.24, 35.59], [2.56, 1.77, 34.31], [1.07, 1.24, 34.31], [0.39, 1.78, 33.04], [3.25, 1.25, 33.03], [2.57, 1.79, 31.7], [1.09, 1.24, 31.73], [0.26, 1.87, 30.67], [3.31, 1.19, 30.46], [1.87, 4.01, 43.09], [2.2, 5.44, 43.31], [1.48, 6.0, 42.05], [-0.01, 5.46, 42.03], [-0.7, 6.01, 40.71], [2.16, 5.47, 40.72], [1.48, 6.0, 39.44], [-0.02, 5.47, 39.44], [2.02, 3.89, 38.15], [2.16, 5.47, 38.15], [1.48, 6.0, 36.87], [-0.02, 5.47, 36.87], [-0.7, 6.0, 35.59], [2.16, 5.47, 35.59], [1.48, 6.0, 34.31], [-0.02, 5.47, 34.31], [-0.7, 6.0, 33.01], [2.16, 5.47, 33.02], [1.48, 5.99, 31.68], [-0.01, 5.47, 31.69], [-0.81, 6.1, 30.52], [2.19, 5.45, 30.42]], "largest_force_eV_per_A": 0.201}, "run_times": ["structure search with the learned potential PET-MAD and D3 (123 atoms): 474 s on 16 vCPUs (AMD EPYC).", "r²SCAN+rVV10 potentials and edges of a bulk crystal in our DFT code, 2 runs (2 to 5 atoms): 4 to 5 s each on 16 vCPUs (AMD EPYC).", "HSE06 band edges of a bulk crystal in our DFT code, 2 runs (2 to 5 atoms): 6 to 8 s each on 16 vCPUs (AMD EPYC).", "r²SCAN+rVV10 relaxation of a slab in our DFT code, 3 runs (35 to 123 atoms): 18 to 860 s each on 16 vCPUs (AMD EPYC, Intel Xeon).", "r²SCAN+rVV10 single point of a slab in our DFT code, 3 runs (35 to 123 atoms): 53 to 234 s each on 16 vCPUs (AMD EPYC, Intel Xeon)."]}